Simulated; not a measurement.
{"material": "P4₂/mnm FeF₂(001) on P-4m2 InGaSb₂(001) [zincblende (100)]", "family": "junctions of semiconductors and insulators", "design": {"substrate": "InGaSb2", "film": "FeF2", "fit": 1}, "method": "One abrupt interface between two stoichiometric slabs in vacuum, at 0 K, with the film strained to the substrate. Indices are on the axes of each space group's standard setting. Each crystal was relaxed beforehand in r²SCAN+rVV10 in VASP. The learned potential PET-MAD ranked its faces and endings, and with D3 chose the arrangement, and but for magnetic metals and some other magnets set the film's thinning and inner displacements and each slab's far face, which DFT holds as they are. r²SCAN+rVV10 in our DFT code (PAW, 480 eV, dipole correction) relaxed up to 6 Å on each side of the interface, and the same atoms of each slab alone, for up to three pairs of endings. The values are those of the pair with the highest work of separation less the cost of its two cuts, which is the potential's less what the bare slabs gain in DFT. Band edges are those of the unstrained bulk crystals in HSE06, plus any spin–orbit shift from r²SCAN in VASP, lined up by the atoms' potentials in each slab's middle, and followed to the interface along any field there.", "check_against_measurements": {"summary": "The valence offsets were compared with published measurements on 103 pairs, whatever face was measured, and the conduction offsets on 40, many of them derived from measured gaps. They were 0.91 and 0.93 eV off (root mean square). Half of the valence offsets were within 0.38 eV, but 19 missed by over 1 eV, and the worst by 3.9 eV. Sorted afterwards, those with a face that is said to be made neutral by a partly filled plane, or with a warning of a field, did no better than predicting no change, and those with a gap of over 6 eV were about 1.2 eV off. The work and the dipole are unchecked. About a fifth of the library was added after this comparison: most of its magnets, ordered alloys and semimetals, every crystal of over 24 atoms, and those with Pr, Nd or a noble gas.", "properties": {"valence offset": {"bar": "missed, with a mean error in a change of 0.92 eV, against a bar of 0.35 and 1.76 for predicting no change", "least_change_taken_as_resolved": "0.95 eV"}, "conduction offset": {"bar": "missed, with a mean error in a change of 0.70 eV, against a bar of 0.35 and 1.42 for predicting no change", "least_change_taken_as_resolved": "0.95 eV"}}}, "warnings": ["HSE06 can miss a magnet's gap by over 1 eV. It makes those of iron(III)'s and chromium(III)'s oxides too wide, and those of manganese(II)'s compounds too narrow.", "Under this face, InGaSb₂'s ordered cell has planes with unlike shares of In and Ga, where a random alloy's are alike. So its bare levels and the values belong to this ordering and ending, and needn't be the alloy's.", "InGaSb₂ is a small ordered cell, which stands for a crystal whose mixed atoms are usually disordered. Its gap and band edges may differ from a random one's by a few tenths of an eV.", "Nothing tests how far the two crystals would react in time, or whether this interface could be grown. Other faces, endings or oxygen contents can give very different values."], "caution": "Some of these results are doubtful; see the notes after them.", "substrate": {"formula": "InGaSb2", "space_group": "P-4m2", "lattice_lengths_A": [4.445, 4.445, 6.388], "face": "(001)", "cells_in_the_ending": 2, "outer_planes_before_relaxing": "In, Sb₂ at 1.7 Å", "on_the_relaxed_bare_face": "each element's outermost atom lies at a depth of 0.0 Å for In, 0.3 Å for Sb and 1.9 Å for Ga", "hse06_gap_eV": 0.11, "r2scan_rvv10_gap_without_spin_orbit_coupling_eV": 0.06, "spin_orbit_coupling_included": true, "bare_ionisation_energy_eV": 4.11, "bare_electron_affinity_eV": 3.99}, "film": {"formula": "FeF2", "space_group": "P4_2/mnm", "lattice_lengths_A": [4.618, 4.618, 3.331], "face": "(001)", "cells_in_the_ending": 1, "outer_planes_before_relaxing": "FeF₂, FeF₂ at 1.7 Å", "on_the_relaxed_bare_face": "each element's outermost atom lies at a depth of 0.0 Å for F and 0.2 Å for Fe", "space_group_note": "The group is that without the spins. The cell was relaxed in a magnetic order of lower symmetry.", "note": "The lattice lengths are the unstrained crystal's, and the bare levels the strained film's.", "hse06_gap_eV": 3.71, "r2scan_rvv10_gap_without_spin_orbit_coupling_eV": 1.29, "spin_orbit_coupling_included": false, "bare_ionisation_energy_eV": 5.46, "bare_electron_affinity_eV": 1.75}, "fit": "2 cells of FeF₂(001) on 2 of InGaSb₂(001), with [1-10] along [110], in 39.5 Å² and 116 atoms; the film is strained by −3.8% and −3.8% in the plane and +4.5% along its normal", "values": {"valence_offset_eV": -1.56, "conduction_offset_eV": 2.04, "work_of_separation_J_per_m2": 0.85, "shortest_distance_across_A": 2.31, "interface_dipole_eV": -0.21, "alignment": "straddling (type I), with the lower conduction edge in InGaSb₂ and the higher valence edge in InGaSb₂"}, "standard_errors": {"work_of_separation_J_per_m2": 0.08, "valence_offset_eV": 0.02, "conduction_offset_eV": 0.02, "interface_dipole_eV": 0.15, "shortest_distance_across_A": 0.13}, "definitions": {"valence_offset_eV": "The film's valence edge less the substrate's.", "conduction_offset_eV": "The film's conduction edge less the substrate's.", "work_of_separation_J_per_m2": "The energy to part the interface into two relaxed slabs, with the film still strained.", "shortest_distance_across_A": "The shortest distance between an atom of the substrate and one of the film.", "interface_dipole_eV": "How far joining raises the film's levels against the substrate's, from where a common vacuum level puts them.", "standard_errors": "Rough allowances for tied endings, a field in a slab, charge in r²SCAN's bands or a semimetal's gap on the k-mesh. They aren't statistical, and leave out the method's own error."}, "search": ["the learned potential PET-MAD, with D3's dispersion, relaxed 32 placings of 2 pairs of endings, and has a work of separation of 0.93 J/m² for this one", "InGaSb₂(001) is made neutral by a partly filled outer plane, and ends, before relaxing and in 2 cells of its face, in In, Sb₂ at 1.7 Å", "FeF₂ ends, before relaxing and in one cell of its face, in FeF₂, FeF₂ at 1.7 Å", "InGaSb₂'s indices are on its ordered cell's axes, and its (001) is the (100) face of its parent zincblende", "the potential has no spin, and was given Zn in place of Fe"], "other_endings": ["in the same DFT with InGaSb₂ ending in Ga, Sb₂ at 1.5 Å, which ranks 0.11 J/m² behind: valence offset −1.60 eV, conduction offset +2.00 eV, dipole −0.50 eV and work of separation 0.70 J/m², with a bare ionisation energy of 4.36 eV for InGaSb₂ and F–Ga nearest across (its joined cell's furthest atom, of Ga, moved 0.69 Å; less sure, for a rearranged bare slab)", "another pair of endings ties with the first, in this ranking or in the potential's alone, so its values could have come first"], "bonding": "shortest distance across 2.31 Å (F–In, the film's atom first); contacts within 1.17 times their covalent radii and 0.7 Å of both atoms' shortest: F–In 2.5 per nm² at 2.31 Å, Fe–Sb 5.1 per nm² at 2.71–2.75 Å", "magnetism": ["bulk FeF₂ is antiferromagnetic, with 3.7 µB on Fe, which came lowest from 7 collinear starts in VASP's r²SCAN before it was relaxed; longer and non-collinear orders weren't tried, and the real crystal's may differ", "in our DFT code's spheres, which differ from VASP's, its magnetic atoms nearest the interface have 3.3 µB on Fe, against 3.2 µB on Fe at the bare face; inside the slab they have 3.3 µB on Fe", "FeF₂'s cells are counted as magnetic ones, and its slab's moments needn't cancel", "with spins started as in the bulk, the joined cell has −0.1 µB, and its parts 0.0"], "moments_of_the_structures_atoms_bohr_magnetons": [0.0, 0.0, 0.0, 0.0, 0.0, 0.0, 0.0, 0.0, 0.0, 0.0, 0.0, 0.0, 0.0, 0.0, 0.0, 0.0, 0.0, 0.0, 0.0, 0.0, 0.0, 0.0, 0.0, 0.0, 0.0, 0.01, 0.01, 0.0, 0.01, 0.01, 0.01, -0.0, -3.14, -0.04, -0.04, 3.31, -0.02, -0.02, -3.35, 0.0, 0.0, 3.34, -0.01, -0.01, -3.34, -0.0, -0.0, 3.34, 0.0, 0.0, -3.34, -0.0, -0.0, 3.34, 0.0, 0.0, -3.34, -0.0, -0.0, 3.34, 0.0, 0.0, -3.34, -0.0, -0.0, 3.35, -0.0, 0.0, -3.35, -0.01, 0.01, 3.26, 0.03, 0.05, -3.14, -0.04, -0.04, 3.31, -0.02, -0.02, -3.35, 0.0, 0.0, 3.34, -0.01, -0.01, -3.34, -0.0, -0.0, 3.34, 0.0, 0.0, -3.34, -0.0, -0.0, 3.34, 0.0, 0.0, -3.34, -0.0, -0.0, 3.34, 0.0, 0.0, -3.34, -0.0, -0.0, 3.36, 0.0, -0.0, -3.38, 0.01, 0.0, 3.27, 0.04, 0.02], "structure": {"cell_A": [[4.445, 4.445, 0.0], [-4.445, 4.445, 0.0], [0.0, 0.0, 60.48]], "symbols": "In Sb Sb Ga Ga Sb Sb In In Sb Sb Ga Ga Sb Sb In In Sb Sb Ga Ga Sb Sb In In Sb Sb Ga Ga Sb Sb In Fe F F Fe F F Fe F F Fe F F Fe F F Fe F F Fe F F Fe F F Fe F F Fe F F Fe F F Fe F F Fe F F Fe F F Fe F F Fe F F Fe F F Fe F F Fe F F Fe F F Fe F F Fe F F Fe F F Fe F F Fe F F Fe F F Fe F F Fe F F", "substrate_atoms": 32, "positions_from_the_learned_potential_A": [[-0.0, 0.01, 6.68], [-0.0, 6.23, 6.83], [-0.0, 2.68, 6.83], [2.22, 2.23, 8.37], [-2.23, 2.23, 8.38], [2.25, 4.45, 9.9], [-2.24, 4.45, 9.9], [0.0, 0.0, 11.6], [0.0, 4.44, 11.6], [0.0, 6.67, 13.31], [0.0, 2.22, 13.31], [2.22, 2.22, 14.79], [-2.22, 2.22, 14.79], [2.22, 4.44, 16.28], [-2.22, 4.44, 16.28], [0.0, 0.0, 17.99], [0.0, 4.44, 17.99], [0.0, 6.67, 19.7], [0.0, 2.22, 19.7], [2.22, 2.22, 21.18], [-2.22, 2.22, 21.18], [2.22, 4.44, 22.67], [-2.22, 4.44, 22.67], [0.0, 0.0, 24.38], [0.0, 4.44, 24.38], [0.01, 6.64, 26.06], [0.0, 2.25, 26.06], [-2.21, 6.64, 27.56], [-2.21, 2.24, 27.58], [2.59, 4.44, 29.05], [-2.63, 4.45, 29.04], [-0.02, 4.44, 29.97], [0.14, 6.84, 53.57], [-1.14, 5.55, 53.8], [-3.03, 3.7, 53.8], [2.36, 4.62, 52.21], [1.05, 5.98, 52.02], [-0.77, 7.7, 52.02], [0.13, 6.85, 50.39], [-1.2, 5.46, 50.46], [-2.98, 3.79, 50.46], [2.36, 4.62, 48.79], [1.03, 6.0, 48.79], [-0.76, 7.69, 48.79], [0.14, 6.84, 47.05], [-1.24, 5.51, 47.05], [-2.93, 3.73, 47.05], [2.36, 4.62, 45.31], [1.03, 6.0, 45.31], [-0.76, 7.69, 45.31], [0.14, 6.84, 43.57], [-1.24, 5.51, 43.57], [-2.93, 3.73, 43.57], [2.36, 4.62, 41.83], [1.03, 6.0, 41.84], [-0.76, 7.69, 41.83], [0.14, 6.84, 40.1], [-1.24, 5.51, 40.1], [-2.93, 3.73, 40.09], [2.36, 4.62, 38.35], [1.03, 6.0, 38.36], [-0.76, 7.69, 38.35], [0.14, 6.84, 36.62], [-1.24, 5.51, 36.62], [-2.93, 3.73, 36.62], [2.38, 4.61, 35.0], [0.87, 5.8, 34.96], [-0.7, 7.71, 34.95], [0.06, 6.67, 33.34], [-1.49, 5.55, 33.23], [-2.87, 3.48, 33.52], [2.64, 4.68, 31.73], [0.83, 5.66, 31.64], [-0.23, 7.98, 31.8], [0.14, 2.4, 53.57], [3.31, 5.55, 53.8], [1.41, 3.7, 53.8], [-2.09, 4.62, 52.21], [1.05, 1.54, 52.02], [-0.77, 3.26, 52.02], [0.13, 2.4, 50.39], [3.25, 5.46, 50.46], [1.47, 3.79, 50.46], [-2.09, 4.62, 48.79], [1.03, 1.56, 48.79], [-0.76, 3.24, 48.79], [0.14, 2.4, 47.05], [3.2, 5.51, 47.05], [1.51, 3.73, 47.05], [-2.09, 4.62, 45.31], [1.03, 1.56, 45.31], [-0.76, 3.24, 45.31], [0.14, 2.4, 43.57], [3.2, 5.51, 43.57], [1.51, 3.73, 43.57], [-2.09, 4.62, 41.83], [1.03, 1.56, 41.84], [-0.76, 3.24, 41.83], [0.14, 2.4, 40.1], [3.2, 5.51, 40.1], [1.51, 3.73, 40.09], [-2.09, 4.62, 38.35], [1.03, 1.56, 38.36], [-0.76, 3.24, 38.35], [0.14, 2.4, 36.62], [3.2, 5.51, 36.62], [1.51, 3.73, 36.62], [-2.09, 4.65, 35.01], [0.91, 1.49, 34.93], [-0.61, 3.41, 34.95], [0.14, 2.54, 33.3], [3.15, 5.66, 33.35], [1.7, 3.69, 33.23], [-2.71, 4.45, 31.83], [0.81, 1.67, 31.62], [-0.9, 3.48, 31.71]], "relaxed_positions_A": [[-0.0, 0.01, 6.68], [-0.0, 6.23, 6.83], [-0.0, 2.68, 6.83], [2.22, 2.23, 8.37], [-2.23, 2.23, 8.38], [2.25, 4.45, 9.9], [-2.24, 4.45, 9.9], [0.0, 0.0, 11.6], [0.0, 4.44, 11.6], [0.0, 6.67, 13.31], [0.0, 2.22, 13.31], [2.22, 2.22, 14.79], [-2.22, 2.22, 14.79], [2.22, 4.44, 16.28], [-2.22, 4.44, 16.28], [0.0, 0.0, 17.99], [0.0, 4.44, 17.99], [0.0, 6.67, 19.7], [0.0, 2.22, 19.7], [2.22, 2.22, 21.18], [-2.22, 2.22, 21.18], [2.22, 4.44, 22.67], [-2.22, 4.44, 22.67], [0.0, 0.0, 24.38], [0.0, 4.44, 24.38], [0.02, 6.65, 26.05], [0.0, 2.24, 26.05], [-2.21, 6.64, 27.5], [-2.21, 2.22, 27.54], [2.63, 4.42, 28.98], [-2.67, 4.45, 28.98], [-0.02, 4.43, 29.84], [0.13, 6.84, 53.76], [-1.14, 5.54, 53.99], [-3.04, 3.7, 53.99], [2.35, 4.62, 52.4], [1.04, 5.98, 52.21], [-0.78, 7.7, 52.21], [0.13, 6.84, 50.58], [-1.21, 5.45, 50.65], [-2.98, 3.78, 50.65], [2.35, 4.62, 48.98], [1.02, 6.0, 48.99], [-0.76, 7.69, 48.98], [0.13, 6.84, 47.25], [-1.25, 5.51, 47.25], [-2.94, 3.73, 47.25], [2.35, 4.62, 45.51], [1.02, 6.0, 45.51], [-0.76, 7.69, 45.51], [0.13, 6.84, 43.77], [-1.25, 5.51, 43.77], [-2.94, 3.73, 43.77], [2.35, 4.62, 42.03], [1.02, 6.0, 42.03], [-0.76, 7.69, 42.03], [0.13, 6.84, 40.29], [-1.25, 5.51, 40.29], [-2.94, 3.73, 40.29], [2.35, 4.62, 38.55], [1.02, 6.0, 38.55], [-0.76, 7.69, 38.55], [0.13, 6.84, 36.81], [-1.25, 5.51, 36.81], [-2.94, 3.73, 36.81], [2.36, 4.61, 35.09], [0.88, 5.85, 35.1], [-0.7, 7.72, 35.08], [0.08, 6.71, 33.36], [-1.43, 5.53, 33.28], [-2.88, 3.53, 33.52], [2.56, 4.69, 31.68], [0.9, 5.74, 31.65], [-0.35, 8.0, 31.81], [0.13, 2.39, 53.76], [3.3, 5.54, 53.99], [1.4, 3.7, 53.99], [-2.09, 4.62, 52.4], [1.04, 1.53, 52.21], [-0.78, 3.26, 52.21], [0.13, 2.4, 50.58], [3.24, 5.45, 50.65], [1.46, 3.78, 50.65], [-2.09, 4.62, 48.98], [1.02, 1.55, 48.99], [-0.76, 3.24, 48.98], [0.13, 2.4, 47.25], [3.2, 5.51, 47.25], [1.51, 3.73, 47.25], [-2.09, 4.62, 45.51], [1.02, 1.55, 45.51], [-0.76, 3.24, 45.51], [0.13, 2.4, 43.77], [3.2, 5.51, 43.77], [1.51, 3.73, 43.77], [-2.09, 4.62, 42.03], [1.02, 1.55, 42.03], [-0.76, 3.24, 42.03], [0.13, 2.4, 40.29], [3.2, 5.51, 40.29], [1.51, 3.73, 40.29], [-2.09, 4.62, 38.55], [1.02, 1.55, 38.55], [-0.76, 3.24, 38.55], [0.13, 2.4, 36.81], [3.2, 5.51, 36.81], [1.51, 3.73, 36.81], [-2.1, 4.64, 35.1], [0.93, 1.5, 35.06], [-0.64, 3.38, 35.1], [0.12, 2.51, 33.35], [3.13, 5.64, 33.44], [1.64, 3.7, 33.32], [-2.56, 4.48, 31.72], [0.83, 1.6, 31.68], [-0.9, 3.39, 31.71]], "largest_force_eV_per_A": 0.048}, "notes_on_the_results": {"warnings": ["InGaSb₂'s bare levels, and so the dipole, are those of its partly filled plane, and may be far from a real surface's. So may the line-up, where the crystals hardly bond.", "r²SCAN inverts InGaSb₂'s bands, at least with spin–orbit coupling, so its shifts are those of its p and s levels at Γ, which were told apart once beforehand. Its edges are less sure for that.", "The slab of FeF₂ carries a field, by which its levels are put 0.27 eV higher at the interface than in its middle. The values are less sure for that.", "FeF₂'s d shells can be filled in several ways of nearly equal energy, and no lower one was sought, in the bulk or in a slab. Its gap and the work are less sure for that.", "Alone, the slab of InGaSb₂ has rearranged, moving an atom of In by 1.3 Å, much as in the joined cell. Its bare levels are that slab's, and the work is measured against it."]}, "run_times": ["structure search with the learned potential PET-MAD and D3 (116 atoms): 211 s on 16 vCPUs (AMD EPYC).", "r²SCAN+rVV10 potentials and edges of a bulk crystal in our DFT code, 2 runs (4 to 6 atoms): 4 to 6 s each on 16 vCPUs (AMD EPYC).", "HSE06 band edges of a bulk crystal in our DFT code, 2 runs (4 to 6 atoms): 6 to 11 s each on 16 vCPUs (AMD EPYC).", "r²SCAN+rVV10 relaxation of a slab in our DFT code, 5 runs (32 to 116 atoms): 41 to 3,471 s each on 16 vCPUs (AMD EPYC, Intel Xeon).", "r²SCAN+rVV10 single point of a slab in our DFT code, 5 runs (32 to 116 atoms): 29 to 1,536 s each on 16 vCPUs (AMD EPYC, Intel Xeon)."]}